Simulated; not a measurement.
{"series": "Defects on a site of O in rock-salt MgO, at the charge +1", "what_changes": "the guest", "about": "These values are gathered from the members' own records, and the series may have further members that aren't given here. A pair of members is compared in the methods that have both. The methods disagree on it if two put it in opposite orders, each by more than any stated margin, and it's otherwise too close to tell if one is within that margin. Signs are counted likewise. A percentage is null where the mean size is within the margin. Agreement between methods doesn't show that they're right.", "quantities": [{"quantity": "the relaxation volume with the Fermi level tied to the conduction band's edge, in Å³", "methods_and_checks": ["Plane-wave PAW DFT, from supercells' stresses, with each method on its own lattice. Against measurements, and as a share of their mean size, HSE06 missed the volumes of 12 dopants in Si, Ge, GaAs and diamond by 20% on average, the pressure shifts of 16 levels in Si, Ge, GaAs and InP by 19%, and the traceless dipoles of 6 defects in Si and diamond by 26%, with every clear sign right. Most of those levels' shifts are largely the band's own. No other host was checked, and so no oxide or nitride."], "members": [{"member": "Cl on a site of O", "HSE06": 24.2, "DD-r²SCAN": 24.0, "r²SCAN": 23.9}, {"member": "F on a site of O", "HSE06": 12.4, "DD-r²SCAN": 12.1, "r²SCAN": 11.9}, {"member": "N on a site of O", "HSE06": 14.8, "DD-r²SCAN": 14.9, "r²SCAN": 14.0}, {"member": "P on a site of O", "HSE06": 29.1, "DD-r²SCAN": 28.9, "r²SCAN": 29.0}, {"member": "S on a site of O", "HSE06": 26.5, "DD-r²SCAN": 26.3, "r²SCAN": 26.4}, {"member": "a vacancy of O", "HSE06": 12.9, "DD-r²SCAN": 12.8, "r²SCAN": 12.5}], "agreement": {"margin": 0.7, "all methods": {"on_each_member's_sign": {"agree": 6, "disagree": 0}, "on_each_pair's_order": {"agree": 14, "disagree": 0, "too_close_to_tell": 1}}, "DD-r²SCAN against HSE06": {"on_each_member's_sign": {"agree": 6, "disagree": 0}, "on_each_pair's_order": {"agree": 14, "disagree": 0, "too_close_to_tell": 1}, "mean_difference": -0.15, "mean_absolute_difference_as_percent_of_the_mean_size": 0.9, "mean_absolute_difference_in_changes_between_members_as_percent_of_their_mean_size": 1.7}, "r²SCAN against HSE06": {"on_each_member's_sign": {"agree": 6, "disagree": 0}, "on_each_pair's_order": {"agree": 14, "disagree": 0, "too_close_to_tell": 1}, "mean_difference": -0.367, "mean_absolute_difference_as_percent_of_the_mean_size": 1.8, "mean_absolute_difference_in_changes_between_members_as_percent_of_their_mean_size": 3.6}}}]}